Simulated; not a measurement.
{"series": "Single impacts of Ar at 25 eV on Mo(110), along the normal, aimed at a point 0.1 Å from the highest atom of the first element in the host's formula", "what_changes": "the surface's ending or coverage, and with it the atoms at the aim", "about": "These values are gathered from the members' own records, and the series may have further members that aren't given here. A pair of members is compared in the methods that have both. The methods disagree on it if two put it in opposite orders, each by more than any stated margin, and it's otherwise too close to tell if one is within that margin. Signs are counted likewise. A percentage is null where the mean size is within the margin. Agreement between methods doesn't show that they're right.", "quantities": [{"quantity": "the share of its energy that the projectile takes away, in %", "methods_and_checks": [{"for": ["Mo(110), with half a layer of O in threefold hollows (2×1)"], "about": "Each value is from one trajectory of a neutral atom into a slab at rest, by Born–Oppenheimer dynamics in VASP in the functional that is named. It hasn't been checked against measurements. The periodic cells are small, which can change what leaves and the damage. Such cells were tested against much larger ones with Ar, on a learned potential. Where either cell lost an atom off its top, both lost as many in about 70%. The counts of broken bonds differed by 28% of their mean. Bonds are judged by distance."}, {"for": ["bare Mo(110)"], "about": "Each value is from one trajectory of a neutral atom into a slab at rest, by Born–Oppenheimer dynamics in VASP in the functional that is named. In r²SCAN this method passed our check against measured scattering and trapping of noble gases on Pt and W, which doesn't test damage or sputtering. The periodic cells are small, which can change what leaves and the damage. Such cells were tested against much larger ones with Ar, on a learned potential. Where either cell lost an atom off its top, both lost as many in about 70%. The counts of broken bonds differed by 28% of their mean. Bonds are judged by distance."}], "members": [{"member": "Mo(110), with half a layer of O in threefold hollows (2×1)", "note": "In r²SCAN: The Ar is reflected, and keeps 8.24 eV (32.9% of its energy). Nothing else leaves within 338 fs. No bond is left broken or new.", "r²SCAN": 32.9}, {"member": "bare Mo(110)", "note": "In r²SCAN: The Ar is reflected, and keeps 6.56 eV (26.2% of its energy). Nothing else leaves within 367 fs. No bond is left broken or new.", "r²SCAN": 26.2}]}, {"quantity": "the projectile's greatest depth beneath the top layer of Mo atoms, in Å", "methods_and_checks": [{"for": ["Mo(110), with half a layer of O in threefold hollows (2×1)"], "about": "Each value is from one trajectory of a neutral atom into a slab at rest, by Born–Oppenheimer dynamics in VASP in the functional that is named. It hasn't been checked against measurements. That layer's height is the one above which the slab at rest has about one such atom per 30 Å²."}, {"for": ["bare Mo(110)"], "about": "Each value is from one trajectory of a neutral atom into a slab at rest, by Born–Oppenheimer dynamics in VASP in the functional that is named. In r²SCAN this method passed our check against measured scattering and trapping of noble gases on Pt and W, which doesn't test damage or sputtering. That layer's height is the one above which the slab at rest has about one such atom per 30 Å²."}], "members": [{"member": "Mo(110), with half a layer of O in threefold hollows (2×1)", "note": "Its highest Mo, which is bonded to 10 Mo and 2 O, lies 0.0 Å above that layer, and its highest atom of any kind 1.1 Å.", "r²SCAN": -1.45}, {"member": "bare Mo(110)", "note": "Its highest Mo, which is bonded to 10 Mo, lies 0.0 Å above that layer, and its highest atom of any kind 0.0 Å.", "r²SCAN": -1.4}]}, {"quantity": "the greatest kinetic energy of any of the slab's atoms, in eV", "methods_and_checks": [{"for": ["Mo(110), with half a layer of O in threefold hollows (2×1)"], "about": "Each value is from one trajectory of a neutral atom into a slab at rest, by Born–Oppenheimer dynamics in VASP in the functional that is named. It hasn't been checked against measurements."}, {"for": ["bare Mo(110)"], "about": "Each value is from one trajectory of a neutral atom into a slab at rest, by Born–Oppenheimer dynamics in VASP in the functional that is named. In r²SCAN this method passed our check against measured scattering and trapping of noble gases on Pt and W, which doesn't test damage or sputtering."}], "members": [{"member": "Mo(110), with half a layer of O in threefold hollows (2×1)", "r²SCAN": 11.76}, {"member": "bare Mo(110)", "r²SCAN": 15.97}]}, {"quantity": "the potential energy at the step with the greatest force on the projectile, in eV", "methods_and_checks": ["Single points in VASP on structures from one r²SCAN trajectory for each member, counted from the slab at rest and the projectile far away. All the methods share those structures, and what an impact leaves is partly chance, so their agreement doesn't make a jump between members a trend. No such energy has been checked against a measurement."], "members": [{"member": "Mo(110), with half a layer of O in threefold hollows (2×1)", "r²SCAN": 17.37, "r²SCAN+rVV10": 17.15, "PBEsol": 16.37, "RPBE": 18.05}, {"member": "bare Mo(110)", "r²SCAN": 18.76, "r²SCAN+rVV10": 18.57, "PBEsol": 17.81, "RPBE": 19.25}], "agreement": {"margin": 0.2, "all methods": {"on_each_member's_sign": {"agree": 2, "disagree": 0}, "on_each_pair's_order": {"agree": 1, "disagree": 0}}, "r²SCAN+rVV10 against r²SCAN": {"on_each_member's_sign": {"agree": 2, "disagree": 0}, "on_each_pair's_order": {"agree": 1, "disagree": 0}, "mean_difference": -0.205, "mean_absolute_difference_as_percent_of_the_mean_size": 1.1, "mean_absolute_difference_in_changes_between_members_as_percent_of_their_mean_size": 2.2}, "PBEsol against r²SCAN": {"on_each_member's_sign": {"agree": 2, "disagree": 0}, "on_each_pair's_order": {"agree": 1, "disagree": 0}, "mean_difference": -0.975, "mean_absolute_difference_as_percent_of_the_mean_size": 5.4, "mean_absolute_difference_in_changes_between_members_as_percent_of_their_mean_size": 3.6}, "RPBE against r²SCAN": {"on_each_member's_sign": {"agree": 2, "disagree": 0}, "on_each_pair's_order": {"agree": 1, "disagree": 0}, "mean_difference": 0.585, "mean_absolute_difference_as_percent_of_the_mean_size": 3.2, "mean_absolute_difference_in_changes_between_members_as_percent_of_their_mean_size": 13.7}}}]}